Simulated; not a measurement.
{"property": "how strain changes a point defect's energies", "host": "silicon", "formula": "Si", "defect": "B on a site of Si paired with Te on a site of Si", "symbol": "B_Si–Te_Si", "method": "Plane-wave PAW DFT, in a supercell of 256 sites with one k-point away from Γ, Gaussian smearing of 0.01 eV and no symmetry, at 0 K and without vibrations, dispersion or spin–orbit coupling. Each charge starts from its own lowest site, structure and spin, which a search of many sites, rebonded shapes and random moves had found in r²SCAN and HSE06, without strain and with an older build. HSE06 relaxed the atoms to 0.005 eV/Å without strain, and to 0.01 at each strain of the series. DD-r²SCAN and r²SCAN each moved the atoms again, without strain. Each method has its own lattice and elastic constants, and its cutoff's middle is 390 eV in HSE06, 450 eV in DD-r²SCAN and 450 eV in r²SCAN. DD-r²SCAN is a dielectric-dependent global hybrid on r²SCAN, whose 8.5% of exact exchange is the inverse of r²SCAN's optical permittivity. G₀W₀ gives only the slope of the host's gap, on r²SCAN's orbitals and lattice and among 6×6×6 k-points, and warned that its gap or screening isn't converged. Each relaxed cell was searched for lower electronic states, with an open shell's net spin held. A strained one starts from the unstrained structure and magnetic order, so another form may come lower under strain. Dipoles come from the stress less the perfect supercell's, averaged over the defect's own symmetry. Charged formation energies have Kumagai and Oba's correction, with r²SCAN's static permittivity and its slope in the strain. Their dipoles take the band edge's own slope, in place of the program's estimated offset.", "known_error": "Against measurements, and as a share of their mean size, HSE06 missed the volumes of 12 dopants in Si, Ge, GaAs and diamond by 20% on average, the pressure shifts of 16 levels in Si, Ge, GaAs and InP by 19%, and the traceless dipoles of 6 defects in Si and diamond by 26%, with every clear sign right. Most of those levels' shifts are largely the band's own. No other host was checked, and so no oxide or nitride.", "definitions": "Strain and stress are positive in tension. The conventional cell's a lies along x and its b in the plane of x and y, and tensors are listed as xx, yy, zz, yz, xz and xy. The elastic dipole is minus the formation energy's slope in the strain, with the atoms' chemical potentials fixed. The relaxation volume is that energy's slope in the pressure, where 1 Å³ is 6.24 meV/GPa. It's the crystal's change of volume at a fixed number of sites. An atom's listed neighbours are only its nearest, and may leave out bonds that are over about a tenth longer. A charged defect's values depend on where its electrons go, and have the Fermi level tied to the valence band's top unless they name the conduction band. Where a strain splits either edge, dipoles and slopes take its mean, while the series takes the highest valence state and the lowest conduction one. Under biaxial strain the crystal is a film on the named plane with a free face, and under uniaxial stress a bar along the named direction with free sides, both by linear elasticity. Slopes are for the printed orientation under each equivalent plane or direction. The series takes at each sign the one that lowers the energy most, as if the defect could turn. Each charge is oriented and turned by itself, so the difference of two charges' printed slopes needn't be a level's.", "notes": [], "host_crystal": {"space_group": "Fd-3m", "a_b_c_Å": {"HSE06": [5.439, 5.439, 5.439], "DD-r²SCAN": [5.438, 5.438, 5.438], "r²SCAN": [5.444, 5.444, 5.444]}, "volume_per_atom_Å3": {"HSE06": 20.11, "DD-r²SCAN": 20.1, "r²SCAN": 20.17}, "bulk_modulus_GPa": {"HSE06": 98, "DD-r²SCAN": 99, "r²SCAN": 97}, "elastic_constants_in_HSE06_GPa": {"C11": 169, "C12": 63, "C44": 81}, "band_gap_eV": {"HSE06": 1.14, "DD-r²SCAN": 1.13, "r²SCAN": 0.77}, "gap_under_pressure_meV_per_GPa": {"HSE06": -17.8, "DD-r²SCAN": -17.0, "r²SCAN": -17.7, "G₀W₀": -15.4}, "dipole_to_add_per_unit_charge_for_the_conduction_band_in_HSE06_eV": [-1.7, -1.7, -1.7, 0.0, 0.0, 0.0]}, "states": [{"charge": 1, "net_spin_μB": 0, "structure_in_HSE06": {"point_group_within_0.04_Å": "3m", "in_words": "One B has 3 Si at 2.08 Å and 1 Te at 2.38 Å, and lies 0.22 Å from a site of Si, which in the perfect crystal has 4 neighbours at a mean 2.35 Å. One Te has 1 B at 2.38 Å and 3 Si at 2.62 Å, and lies 0.20 Å from a site of Si, which in the perfect crystal has 4 neighbours at a mean 2.35 Å.", "nearest_atoms_Å": ["B 0.69 -0.69 0.69", "Te -0.69 0.69 -0.69", "Si -0.65 -1.81 1.81", "Si 1.81 0.65 1.81", "Si 1.81 -1.81 -0.65", "Si 0.69 2.27 -2.27", "Si -2.27 2.27 0.69", "Si -2.27 -0.69 -2.27"]}, "Bader_charges_and_volumes_in_HSE06": "B -1.38 e and 17.3 Å³; Te -0.55 e and 32.0 Å³", "elastic_dipole_eV": {"HSE06": [-2.4, -2.4, -2.4, -0.7, 0.7, -0.7], "DD-r²SCAN": [-2.1, -2.1, -2.1, -0.7, 0.7, -0.7], "r²SCAN": [-1.9, -1.9, -1.9, -0.7, 0.7, -0.7]}, "relaxation_volume_Å3": {"HSE06": -3.9, "DD-r²SCAN": -3.4, "r²SCAN": -3.2}, "relaxation_volume_with_the_Fermi_level_at_the_conduction_band_Å3": {"HSE06": -6.8, "DD-r²SCAN": -6.1, "r²SCAN": -6.0}, "slopes_of_the_formation_energy": {"meV_per_%_of_biaxial_strain": {"(0 0 1), (0 1 0), (1 0 0)": {"HSE06": 30, "DD-r²SCAN": 27, "r²SCAN": 24}}, "meV_per_%_of_strain_under_uniaxial_stress": {"[1 1 0], [1 0 -1], [0 1 1]": {"HSE06": 22, "DD-r²SCAN": 20, "r²SCAN": 19}, "[1 -1 0], [1 0 1], [0 1 -1]": {"HSE06": 7, "DD-r²SCAN": 5, "r²SCAN": 4}}}}, {"charge": 0, "net_spin_μB": 1, "structure_in_HSE06": {"point_group_within_0.04_Å": "3m", "in_words": "One B has 3 Si at 2.07 Å and 1 Te at 2.40 Å, and lies 0.24 Å from a site of Si, which in the perfect crystal has 4 neighbours at a mean 2.35 Å. One Te has 1 B at 2.40 Å and 3 Si at 2.66 Å, and lies 0.20 Å from a site of Si, which in the perfect crystal has 4 neighbours at a mean 2.35 Å.", "nearest_atoms_Å": ["Te 0.69 -0.69 0.69", "B -0.69 0.69 -0.69", "Si -1.81 1.81 0.65", "Si -1.81 -0.65 -1.81", "Si 0.65 1.81 -1.81", "Si -0.70 -2.29 2.29", "Si 2.29 0.70 2.29", "Si 2.29 -2.29 -0.70"]}, "Bader_charges_and_volumes_in_HSE06": "B -1.43 e and 17.4 Å³; Te -0.42 e and 31.7 Å³", "elastic_dipole_eV": {"HSE06": [-3.2, -3.2, -3.2, -0.6, 0.6, -0.6], "DD-r²SCAN": [-2.8, -2.8, -2.8, -0.7, 0.7, -0.7], "r²SCAN": [-2.7, -2.7, -2.7, -0.7, 0.7, -0.7]}, "relaxation_volume_Å3": {"HSE06": -5.2, "DD-r²SCAN": -4.5, "r²SCAN": -4.5}, "slopes_of_the_formation_energy": {"meV_per_%_of_biaxial_strain": {"(0 0 1), (0 1 0), (1 0 0)": {"HSE06": 40, "DD-r²SCAN": 35, "r²SCAN": 34}}, "meV_per_%_of_strain_under_uniaxial_stress": {"[1 1 0], [1 0 -1], [0 1 1]": {"HSE06": 25, "DD-r²SCAN": 24, "r²SCAN": 23}, "[1 -1 0], [1 0 1], [0 1 -1]": {"HSE06": 13, "DD-r²SCAN": 10, "r²SCAN": 9}}}}], "levels": [{"transition": "(+1/0)", "above_the_valence_band_eV": {"HSE06": 1.04, "DD-r²SCAN": 0.96, "r²SCAN": 0.7}, "growth_of_its_distance_from_the_valence_band_meV_per_GPa": {"HSE06": -8, "DD-r²SCAN": -7, "r²SCAN": -8}, "growth_of_its_distance_from_the_conduction_band_meV_per_GPa": {"HSE06": -10, "DD-r²SCAN": -10, "r²SCAN": -10}}], "agreement_of_the_methods": "Each of the defect's volumes and slopes has 3 methods. Of the 10 that aren't close to zero, they agree on every sign, and their range is a median 14% of the largest size. They agree on the order of the charges' volumes.", "series_in_HSE06": {"hydrostatic_pressure": {"volume_change_%": [-1.5, 0.0, 1.5], "pressure_GPa": [1.52, 0.0, -1.42], "band_gap_eV": [1.109, 1.136, 1.162], "charge_+1": {"change_in_formation_energy_meV": [-38, 0, 34], "the_same_at_the_conduction_band_meV": [-65, 0, 60], "mean_distance_from_B_to_its_3_nearest_Si_Å": [2.068, 2.079, 2.09], "mean_distance_from_Te_to_its_1_nearest_B_Å": [2.354, 2.378, 2.401]}, "charge_0": {"change_in_formation_energy_meV": [-51, 0, 45], "mean_distance_from_B_to_its_3_nearest_Si_Å": [2.058, 2.068, 2.078], "mean_distance_from_Te_to_its_1_nearest_B_Å": [2.372, 2.395, 2.419]}, "(+1/0)_above_the_valence_band_eV": [1.03, 1.043, 1.054]}, "biaxial_strain_on_(0 0 1)_unless_another_is_named": {"strain_%": [-2.0, -1.0, 0.0, 1.0, 2.0], "stress_GPa": [-3.92, -1.9, 0.0, 1.8, 3.49], "volume_change_per_unit_strain": 1.26, "band_gap_eV": [0.89, 1.015, 1.136, 0.965, 0.799], "rise_of_the_valence_top_beyond_its_mean_slope_meV": [97, 46, 0, 86, 169], "what_spin–orbit_coupling_would_add_to_that_rise_meV": [0, 0, 0, -14, -16], "charge_+1": {"change_in_formation_energy_meV": [27, 13, 0, 113, 219], "the_same_at_the_conduction_band_meV": [-219, -108, 0, -58, -118], "mean_distance_from_B_to_its_3_nearest_Si_Å": [2.06, 2.069, 2.079, 2.088, 2.097], "mean_distance_from_Te_to_its_1_nearest_B_Å": [2.34, 2.359, 2.378, 2.397, 2.419]}, "charge_0": {"change_in_formation_energy_meV": [-124, -52, 0, 27, 29], "mean_distance_from_B_to_its_3_nearest_Si_Å": [2.051, 2.06, 2.068, 2.077, 2.087], "mean_distance_from_Te_to_its_1_nearest_B_Å": [2.355, 2.375, 2.395, 2.414, 2.433]}, "(+1/0)_above_the_valence_band_eV": [0.892, 0.977, 1.043, 0.957, 0.853], "notes": ["At -2% and +2%, (+1/0) lies in the conduction band, so the charge 0 isn't stable in the gap there, though the supercell holds it."]}, "uniaxial_stress_along_[1 1 0]_unless_another_is_named": {"strain_%": [-1.0, 0.0, 1.0], "stress_GPa": [-1.76, 0.0, 1.7], "volume_change_per_unit_strain": 0.59, "band_gap_eV": [1.027, 1.136, 1.048], "rise_of_the_valence_top_beyond_its_mean_slope_meV": [74, 0, 40], "what_spin–orbit_coupling_would_add_to_that_rise_meV": [-13, 0, -5], "charge_+1": {"direction": ["[1 1 0]", null, "[1 -1 0]"], "change_in_formation_energy_meV": [52, 0, 45], "the_same_at_the_conduction_band_meV": [-58, 0, -43], "mean_distance_from_B_to_its_3_nearest_Si_Å": [2.072, 2.079, 2.081], "mean_distance_from_Te_to_its_1_nearest_B_Å": [2.377, 2.378, 2.396]}, "charge_0": {"direction": ["[1 1 0]", null, "[1 -1 0]"], "change_in_formation_energy_meV": [-35, 0, -5], "mean_distance_from_B_to_its_3_nearest_Si_Å": [2.061, 2.068, 2.069], "mean_distance_from_Te_to_its_1_nearest_B_Å": [2.396, 2.395, 2.409]}, "(+1/0)_above_the_valence_band_eV": [0.956, 1.043, 0.993]}}, "run_times": ["HSE06 relaxation and search for lower states of the perfect supercell, in the DFT code (256 atoms): 30 s on one H200.", "HSE06 relaxation and search for lower states, in the DFT code, 2 runs (256 atoms): 47 to 54 s each on one H100.", "HSE06 relaxations and searches for lower states under strain of the perfect supercell, in the DFT code, 2 runs (256 atoms): 59 to 105 s each on one H100.", "HSE06 relaxations and searches for lower states under strain of the perfect supercell, in the DFT code, 2 runs (256 atoms): 61 to 65 s each on one H200.", "HSE06 relaxations and searches for lower states under strain, in the DFT code, 2 runs (256 atoms): 319 to 322 s each on one H100.", "DD-r²SCAN relaxation and search for lower states of the perfect supercell, in the DFT code (256 atoms): 47 s on one H200.", "DD-r²SCAN relaxation and search for lower states, in the DFT code, 2 runs (256 atoms): 55 to 78 s each on one H100.", "r²SCAN relaxation and search for lower states of the perfect supercell, in the DFT code (256 atoms): 158 s on 16 vCPUs (AMD EPYC).", "r²SCAN relaxation and search for lower states, in the DFT code, 2 runs (256 atoms): 184 to 298 s each on 16 vCPUs (AMD EPYC)."]}